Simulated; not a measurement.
{"property": "nucleation of a metal on a surface: a small cluster, flat against heaped", "metal": "Ag", "atoms": 4, "substrate": "Ru(0001), with a full layer of H in fcc hollows", "series": ["Ag clusters on Ru(0001), with a full layer of H in fcc hollows, by the number of atoms", "Clusters of 4 atoms on Ru(0001), with a full layer of H in fcc hollows, by the metal", "Clusters of 4 Ag atoms, by the substrate"], "slab": "The slab was cut from the bulk crystal, with 4 atomic layers. The lowest 2 are held at the bulk's places. Its cell has 80 atoms.", "method": "Plane-wave PAW DFT, with a dipole correction, a 3×3 k-mesh and 0.15 eV of Gaussian smearing, from which the energies are extrapolated to none. r²SCAN+rVV10 (cutoff 510 eV) chose the structures. RPBE (510 eV) and PBEsol (510 eV) relaxed those again wherever they give a value, with no wider search. All are on r²SCAN+rVV10's lattice. In the DFT code each final energy had a search for lower electronic states with collinear spins, which doesn't try every magnetic order. There is no spin–orbit, zero-point or thermal term, and no vibrations were calculated. The free atom is in each method's lowest state, which needn't be the real atom's.", "search": "The learned potentials PET-MAD-S v1.6.0 and PET-OMat-S v1.0.0 (with D3) and a third one relaxed 450 random, grown and altered starts, and any that split or came within 4.3 Å of its periodic image was dropped. r²SCAN+rVV10 at 450 eV on a 2×2 k-mesh shifted off Γ began to relax 18 of their low structures, and went on with 4, of which 4 had the full settings. A potential also chose some of the relaxations' steps, but every structure here ends on DFT's own forces (at most 0.06 eV/Å, or 0.08 in the other relaxed methods).", "definitions": "A cluster is heaped if an atom sits on top of others, or stands over 1.2 Å above one and clearly further from the slab, so an upright one counts. Any other is called flat, and can be tilted, puckered or even three-dimensional. Either may be a saddle. One under which a bond of the slab has parted counts apart, as reacted. Reactions, alloying and defects weren't searched for. But for their difference, the energies are of the lower of flat and heaped, and a positive binding is a gain.", "known_errors": "This method missed our own marks against measurements. In r²SCAN+rVV10, dimers' binding on metals had a median error of 47% (0.09 eV; always guessing the measured median gives 34%), too strong in 6 of 14, with the right sign in 10 of 11 changes over 0.1 eV. Lone atoms' binding, nearly all on metals, had a median error of 26% (0.53 eV; always guessing the measured median gives 15%), too strong in 21 of 26, with the right sign in 48 of 62 changes over 0.1 eV. Whether the flat cluster of six is the lower gave the observed wetting in 50 of 59 pairs, and wrongly said 'wets' in 9 and 'does not wet' in 0, while guessing that metals alone are wetted gets 50. No nitride, silica or passivated face was among these. A search of twice the effort from another seed, on 25 random pairs of this sort, ended over 0.1 eV lower for 8 of 129 structures and as much higher for 1 (by at most 1.2 eV, or 11% of that one's binding against free atoms). It found 6 forms that the first hadn't, and missed 3. With a denser mesh (and a metal one layer thicker) or a wider sheet, the binding per atom of 12 clusters of four against free atoms moved by at most 0.09 eV (2%). Heaped less flat moved by at most 0.11 eV (10% of its mean size), but for one case whose new search missed the lowest heap, by 2.0 eV.", "energies_eV": {"heaped less flat, for the whole cluster (positive if flat is lower)": {"r²SCAN+rVV10": -0.2, "RPBE": -0.53, "PBEsol": -0.22}, "binding per atom, against lone adatoms": {"r²SCAN+rVV10": 0.39, "RPBE": 0.37, "PBEsol": 0.4}, "binding of the last atom, against a lone adatom": {"r²SCAN+rVV10": 0.66, "RPBE": 0.58, "PBEsol": 0.64}, "energy per atom over the bulk metal": {"r²SCAN+rVV10": 0.78, "RPBE": 0.53, "PBEsol": 0.72}, "binding per atom, against free atoms": {"r²SCAN+rVV10": 2.39, "RPBE": 1.48, "PBEsol": 2.37}, "binding against two clusters, of 2 and 2 atoms": {"r²SCAN+rVV10": 1.14, "RPBE": 1.22, "PBEsol": 1.09}}, "agreement_on_the_sign": {"heaped less flat, for the whole cluster (positive if flat is lower)": "all 3 methods agree", "binding per atom, against lone adatoms": "all 3 methods agree"}, "structures_in_r²SCAN+rVV10": {"surface_cell_ang": [[10.79, 0.0], [-5.39, 9.34]], "flat": {"shape": "planar", "raised_atoms": 0, "distances_between_neighbours_ang": [2.74, 2.74, 2.76, 2.76, 2.78], "each_atom's_nearest_in_the_slab_ang": ["H 2.11, H 2.23, H 2.36", "H 2.11, H 2.23, H 2.36", "H 2.09, H 2.23, H 2.24", "H 2.13, H 2.13, H 2.32"], "heights_over_the_clean_slab's_highest_atom_but_H_ang": [2.52, 2.52, 2.45, 2.48], "largest_move_of_a_slab_atom_but_H_ang": 0.06, "bader_charge_e": 0.59, "atoms'_Hirshfeld_moments_muB": [0.0, 0.0, 0.0, 0.0], "moment_of_the_cell_muB": 0.0, "work_function_eV": 4.27, "binding_within_the_cluster_lifted_off_and_frozen_eV": 4.91, "binding_of_that_frozen_cluster_to_the_slab_eV": 4.44, "distance_to_its_periodic_image_ang": 7.1, "atoms_from_its_middle_ang": ["Ag -0.70 -1.20 0.03", "Ag 0.69 1.21 0.03", "Ag -2.05 1.18 -0.04", "Ag 2.06 -1.19 -0.01"], "nearest_slab_atoms_ang": ["H -3.43 1.98 -1.39", "H 2.05 2.00 -1.38", "H -0.71 -2.77 -1.39", "H 2.08 -2.80 -1.41", "H 3.47 -0.40 -1.41", "H -2.37 -0.62 -1.33", "H -0.66 2.36 -1.33", "H 0.68 -0.39 -1.70", "Ru -2.03 2.72 -2.48", "Ru -3.37 0.39 -2.47", "Ru 3.39 -1.96 -2.46", "Ru -2.03 -1.96 -2.46", "Ru 0.68 2.74 -2.46", "Ru -0.71 0.41 -2.53", "Ru 0.67 -2.00 -2.48", "Ru 2.07 0.42 -2.48", "H 4.71 -2.72 -1.42"]}, "heaped": {"shape": "three-dimensional", "raised_atoms": 1, "distances_between_neighbours_ang": [2.71, 2.71, 2.71, 2.83, 2.83, 2.83], "each_atom's_nearest_in_the_slab_ang": ["H 2.05, H 2.21, H 2.21", "H 3.99", "H 2.05, H 2.21, H 2.22", "H 2.05, H 2.22, H 2.22"], "heights_over_the_clean_slab's_highest_atom_but_H_ang": [2.46, 4.63, 2.46, 2.46], "largest_move_of_a_slab_atom_but_H_ang": 0.05, "bader_charge_e": 0.59, "atoms'_Hirshfeld_moments_muB": [0.0, 0.0, 0.0, 0.0], "moment_of_the_cell_muB": 0.0, "work_function_eV": 3.81, "binding_within_the_cluster_lifted_off_and_frozen_eV": 4.17, "binding_of_that_frozen_cluster_to_the_slab_eV": 5.39, "distance_to_its_periodic_image_ang": 8.0, "atoms_from_its_middle_ang": ["Ag -1.41 0.82 -0.54", "Ag 0.00 0.00 1.62", "Ag 1.41 0.82 -0.54", "Ag 0.00 -1.63 -0.54"], "nearest_slab_atoms_ang": ["H 0.00 -3.17 -1.89", "H 2.75 1.59 -1.89", "H -2.75 1.59 -1.89", "H 0.00 1.80 -1.94", "H -1.56 -0.90 -1.94", "H 1.55 -0.90 -1.94", "Ru 2.71 0.01 -2.99", "Ru -1.37 2.35 -2.99", "Ru -1.35 -2.36 -2.99", "Ru 1.35 -2.36 -2.99", "Ru -2.72 0.01 -2.99", "Ru 1.37 2.35 -2.99", "Ru 0.00 0.00 -3.06", "H 4.04 -0.77 -1.97", "H 2.69 -3.12 -1.97", "H -2.69 -3.12 -1.97", "H -1.36 3.89 -1.97", "H -4.05 -0.77 -1.97", "H 1.35 3.89 -1.97"]}}, "lone_adatom": {"binding_against_the_free_atom_eV": {"r²SCAN+rVV10": 2.0, "RPBE": 1.11, "PBEsol": 1.97}, "in_r²SCAN+rVV10": {"each_atom's_nearest_in_the_slab_ang": ["H 2.10, H 2.10, H 2.10"], "heights_over_the_clean_slab's_highest_atom_but_H_ang": [2.35], "largest_move_of_a_slab_atom_but_H_ang": 0.03, "bader_charge_e": 0.33, "atoms'_Hirshfeld_moments_muB": [0.0], "moment_of_the_cell_muB": 0.0, "work_function_eV": 4.26}}, "free_atom's_unpaired_electrons": {"r²SCAN+rVV10": 1.0, "RPBE": 1.0, "PBEsol": 1.0}, "bulk_metal_cohesive_energy_eV": {"r²SCAN+rVV10": 3.17, "RPBE": 2.02, "PBEsol": 3.09}, "clean_slab_in_r²SCAN+rVV10": {"work_function_eV": 5.06}, "other_runs": "Those of the lone adatom, the clean slab and the other references are in this pair's record of two atoms, and each smaller cluster's in its own.", "run_times": ["relaxations with a learned potential, and not DFT, 5 runs (84 atoms): 1 to 6 s each on one shared H100.", "search for a cluster's structures on the learned potential PET-MAD-S v1.6.0 (84 atoms): 325 s on 8 vCPUs (AMD EPYC).", "search for a cluster's structures on the learned potential PET-OMat-S v1.0.0 (84 atoms): 214 s on 8 vCPUs (AMD EPYC).", "r²SCAN+rVV10 points of a first look at a cluster, in the DFT code, 8 runs (84 atoms): 77 to 229 s each on 8 vCPUs (AMD EPYC, Intel Xeon).", "r²SCAN+rVV10 points of a first look at a cluster (first steps chosen on PET-MAD-S v1.6.0, corrected to them), in the DFT code, 5 runs (84 atoms): 84 to 245 s each on 8 vCPUs (AMD EPYC, Intel Xeon).", "r²SCAN+rVV10 points of a first look at a cluster (first steps chosen on PET-OMat-S v1.0.0, corrected to them), in the DFT code, 5 runs (84 atoms): 95 to 120 s each on 8 vCPUs (AMD EPYC 9755, Intel Xeon).", "r²SCAN+rVV10 points that relax a cluster, with the search for lower states (first steps chosen on PET-OMat-S v1.0.0, corrected to them), in the DFT code, 2 runs (84 atoms): 1,080 to 1,308 s each on 16 vCPUs (Intel Xeon).", "r²SCAN+rVV10 points that relax a cluster, with the search for lower states, in the DFT code (84 atoms): 1,269 s on 16 vCPUs (AMD EPYC 9755).", "r²SCAN+rVV10 points that relax a cluster, with the search for lower states (first steps chosen on PET-MAD-S v1.6.0, corrected to them), in the DFT code (84 atoms): 593 s on 16 vCPUs (AMD EPYC).", "RPBE points that relax a cluster, with the search for lower states (first steps chosen on PET-OMat-S v1.0.0, corrected to them), in the DFT code, 2 runs (84 atoms): 642 to 700 s each on 16 vCPUs (AMD EPYC 9755).", "PBEsol points that relax a cluster, with the search for lower states (first steps chosen on PET-OMat-S v1.0.0, corrected to them), in the DFT code, 2 runs (84 atoms): 833 to 914 s each on 16 vCPUs (AMD EPYC 9755).", "r²SCAN+rVV10 single points of a cluster lifted off its slab, with the search for lower states, in the DFT code, 2 runs (4 atoms): 54 to 92 s each on 8 vCPUs (AMD EPYC 9755)."]}